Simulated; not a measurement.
{"formula": "FrGdSe2", "space_group": "R-3m", "property": "magnetic ordering temperature, exchange couplings and magnons", "method": {"name": "r²SCAN+rVV10 fit to collinear orders' energies, with a classical Monte Carlo", "program": "The DFT code and UppASD 6.0.2", "known_error": "Our tests had too few crystals with such spins to give its error."}, "notes": ["These values belong to the calculated collinear order, which may well not be the real one, and another order would have others.", "The couplings are from the energies of collinear orders, with the relaxed crystal held. 14 runs were made, in cells of up to 16 atoms. The k-meshes have 24 to 49 points.", "The model leaves out anisotropy, which can hold a collinear order against a small gain.", "The Curie–Weiss temperature is much rougher than an ordering temperature, and can have the wrong sign where couplings compete.", "A coupling's neighbours are the number of such pairs that an atom of its first site has, on average.", "With the same couplings, quantum spins S would have mean-field and Curie–Weiss temperatures (S + 1)/S times as large as these classical ones.", "The model leaves out the spins' dipolar energy, which matters where they order at a few kelvin.", "The values leave out spin–orbit coupling.", "The remaining notes are on the crystal's structure and ground state.", "Nearly all the compounds of Fr from which the hull is built are copies of like elements' compounds, so a missing competing phase is likelier than usual.", "The gap in r²SCAN+rVV10 is typically 20 to 30% too narrow, by our tests.", "With spin–orbit coupling a gap in r²SCAN+rVV10 is usually too narrow, so it needn't be nearer the real one than the gap without.", "r²SCAN+rVV10 can choose the wrong magnetic order, or give one to a crystal that really has none."], "caution": "Some of these results are doubtful; see the notes after them.", "values": {"neel_temperature_K": null, "mean_field_temperature_K": null, "curie_weiss_temperature_K": -11, "model_keeps_the_order": false, "magnon_bandwidth_meV": null, "mean_spins_with_what_they_induce_μB": {"Gd": 7.0}, "chief_couplings": [{"pair": "Gd–Gd", "distance_Å": 4.27, "neighbours": 6, "spins": "67% opposed", "J_meV": -0.46}, {"pair": "Gd–Gd", "distance_Å": 8.53, "neighbours": 6, "spins": "parallel", "J_meV": -0.02}]}, "structure": {"cell": {"a": 4.267, "c": 25.436}, "sites": [["Fr", "3a", 0, 0, 0], ["Gd", "3b", 0, 0, 0.5], ["Se", "6c", 0, 0, 0.228]], "relaxed_in": "r²SCAN+rVV10", "starting_structure": "a guess, made by putting other elements into another crystal's structure, with its cell estimated from like compounds, by learned potentials and a fit to DFT's volumes"}, "ground_state": {"method": "r²SCAN+rVV10", "program": "dft", "energy_above_hull_meV_per_atom": 0, "magnetic_order": "antiferromagnetic"}, "notes_on_the_results": {"notes": ["They are fitted to E = −Σ J e·e over pairs of unit vectors, so a positive J favours parallel spins. There are 4 couplings, out to 8.8 Å, which take in those of longer bonds. Of the couplings, 2 are too small to tell from none, and taken as none. The fit misses the energies by 0.02 meV per spin, where those energies span 1.9 meV per spin. So large a misfit could hide weak couplings that matter, so the results are rough.", "All of one atom's couplings add up to: Gd +0.79 meV. In such a sum each counts as positive where it favours this order. In the model, parallel spins lie 1.8 meV per spin above this order, with the structure held.", "Cooled in UppASD, the model ends in a spiral or canted state, 0.32 meV per spin below this order. That gain is 44.8% of the cooled state's energy. In that state the Gd–Gd pairs at 4.27 Å that are parallel in this order have a mean cosine of −0.50, and the Gd–Gd pairs at 4.27 Å that are opposed in this order have a mean cosine of −0.50.", "In a classical Monte Carlo (UppASD) the cooled state orders at 1.9 K, against 5.6 K in mean field. Since that state isn't the collinear order that was calculated, neither of its temperatures is given as a value. In one direction its order has next to no stiffness, since its layers or chains are hardly coupled or since couplings cancel, and a lone layer or chain of such spins never quite orders. So the Monte Carlo's figure is only an estimate: the temperature at which the order spreads across the finite sample that was simulated, or across one of its layers. Whether and where the real crystal orders would depend on its anisotropy and on quantum fluctuations, which are left out."]}, "run_times": {"this_property": ["r²SCAN+rVV10 single point, 6 runs (8 atoms, spin-polarised): from 61 s to 1.9 min (both of those: 49 k-points) on 4 vCPUs (Intel Xeon), summing to 9.1 min.", "r²SCAN+rVV10 single point, 8 runs (16 atoms, spin-polarised): from 44 s (3×3×3 k-mesh) to 63 s (24 k-points) on 16 vCPUs (Intel Xeon), summing to 7.0 min.", "UppASD, classical Heisenberg Monte Carlo temperature scan with the model's ground state (2 spins and 12 couplings per cell, supercells of some thousands of spins): 98 s on 16 vCPUs (AMD EPYC).", "Together these used 2.9 vCPU-hours."]}}